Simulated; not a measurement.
{"material": "One layer of WS₂ on one polar layer of α-In₂Se₃, in both of its polarities", "series": ["One layer of a semiconductor on one of α-In₂Se₃: the semiconductor, and with it the polar layer's strain changes", "One layer of WS₂ on one polar layer: the polar layer, and with it that layer's strain changes"], "method": "Plane-wave PAW DFT in VASP, with static nuclei and a dipole correction, for a free-standing stack. It's relaxed in r²SCAN+rVV10 at 380 eV and 6×6 k-points, and again in each of rev-vdW-DF2 and optB86b-vdW, on that method's own lattice. The cell has √7×√7 of the semiconductor, on its own lattice, over 2×2 of the polar layer, which is strained to fit it. Their lattices are 19° apart. HSE06-D3(BJ) gives single points on the r²SCAN+rVV10 structures, at 350 eV and 3×3 k-points. Levels are generalised Kohn–Sham ones, on the mesh and the lines of symmetry, or for HSE06 on its mesh and at the main method's edges and valleys. Spin–orbit coupling is left out unless it's named, and starts with spin were tried in r²SCAN+rVV10. Each layer's type of structure is assumed, and it may never have been made in that form. In each polarity, every registry in which the layers share a threefold axis was roughly relaxed in rev-vdW-DF2, with the semiconductor as it is and turned by 60°, and all methods take the lowest. No lower symmetry was tried. Where the gap is small in rev-vdW-DF2 with spin–orbit coupling, the levels, the step and any moved electrons are from a single point with a smearing of 0.01 eV, in place of 0.05. The FFT grids are set by hand, so that compared runs share them, and VASP warns wherever one is under its accurate size.", "definitions": "The binding energy is against the layers alone on the same lattice, per area of one interface, and a spacing is between the facing planes of atoms. The potential's step is the electrostatic potential in the vacuum above less that below, and so is positive where the dipole points up. An electron's vacuum level is that much higher below than above. The polarisation is the dipole per area, which is ε₀ times the step. The moved electrons are those that cross the middle of a gap as the layers are put together. A layer's edge is its highest filled or lowest empty state that lies mostly on its atoms, and is null if under 70% of that state does, if it may be a nearly free state, if the filled and empty bands cross, or if none was among the calculated bands.", "known_errors": ["These junctions weren't checked against measurements. The polar layer's strain moves its band edges, and a real junction would have a moiré in its place.", "These methods' gaps, HSE06's included, are usually under a free layer's quasiparticle gap, so they can close the gap, and move charge across it, where a real junction wouldn't."], "doubts": ["Some of these results are doubtful; see the notes after them."], "layers_from_the_bottom": [{"layer": "α-In₂Se₃", "structure": "of α-In₂Se₃'s type", "r²SCAN+rVV10": {"own_lattice_constant_A": 4.028, "strain_percent": 4.23, "size_of_its_own_step_V": 1.272}}, {"layer": "WS₂", "structure": "trigonal prismatic (H)", "r²SCAN+rVV10": {"own_lattice_constant_A": 3.173, "strain_percent": 0.0, "size_of_its_own_step_V": 0.0}}], "polarities": {"its dipole towards the semiconductor, which lies on its fourfold side": {"rev-vdW-DF2's_rough_energy_in_each_registry_meV_per_A2": [0.0, 0.0, 0.01, 0.01, 0.02, 0.02], "binding_energy_meV_per_A2": {"r²SCAN+rVV10": 14.02}, "spacing_A": {"r²SCAN+rVV10": 3.4, "rev-vdW-DF2": 3.31, "optB86b-vdW": 3.32}, "potential's_step_V": {"r²SCAN+rVV10": 1.272, "rev-vdW-DF2": 1.096, "optB86b-vdW": 1.113, "HSE06-D3(BJ)": 1.331}, "electrons_moved_up_to_the_semiconductor_1e12_per_cm2": {"r²SCAN+rVV10": [-0.19]}, "gap_eV": {"r²SCAN+rVV10": 1.075, "rev-vdW-DF2": 0.766, "rev-vdW-DF2 with spin–orbit coupling": 0.751, "optB86b-vdW": 0.788, "HSE06": 1.429}, "valence_and_conduction_edges_against_the_vacuum_above_eV": {"r²SCAN+rVV10": [-5.616, -4.541], "rev-vdW-DF2": [-5.53, -4.764], "rev-vdW-DF2 with spin–orbit coupling": [-5.512, -4.761], "optB86b-vdW": [-5.487, -4.699], "HSE06": [-5.806, -4.377]}, "their_places_in_the_common_cell's_folded_zone": {"r²SCAN+rVV10": ["K, with 100% and 0% on the layers from the bottom", "Γ, with 92% and 8% on the layers from the bottom"], "rev-vdW-DF2 with spin–orbit coupling": ["0.82 of the way from Γ to M, with 100% and 0% on the layers from the bottom", "Γ, with 88% and 12% on the layers from the bottom"], "HSE06": ["0.82 of the way from Γ to M, with 100% and 0% on the layers from the bottom", "Γ, with 94% and 6% on the layers from the bottom"]}, "alignment": {"r²SCAN+rVV10": "straddling, with the valence edge on the polar layer and the conduction edge on the polar layer", "rev-vdW-DF2": "straddling, with the valence edge on the polar layer and the conduction edge on the polar layer", "rev-vdW-DF2 with spin–orbit coupling": "straddling, with the valence edge on the polar layer and the conduction edge on the polar layer", "optB86b-vdW": "straddling, with the valence edge on the polar layer and the conduction edge on the polar layer", "HSE06": "straddling, with the valence edge on the polar layer and the conduction edge on the polar layer"}, "semiconductor's_valence_and_conduction_edges_over_the_polar_layer's_eV": {"r²SCAN+rVV10": [null, 0.552], "rev-vdW-DF2": [null, 0.71], "rev-vdW-DF2 with spin–orbit coupling": [-0.22, 0.619], "optB86b-vdW": [null, 0.704], "HSE06": [-0.226, 0.573]}, "semiconductor's_edges_against_the_vacuum_below_the_polar_layer_eV": {"r²SCAN+rVV10": [null, -5.26], "rev-vdW-DF2": [null, -5.151], "rev-vdW-DF2 with spin–orbit coupling": [-6.821, -5.232], "optB86b-vdW": [null, -5.111], "HSE06": [-7.364, -5.136]}}, "its dipole away from the semiconductor, which lies on its sixfold side": {"rev-vdW-DF2's_rough_energy_in_each_registry_meV_per_A2": [0.0, 0.0, 0.01, 0.01, 0.03, 0.03], "binding_energy_meV_per_A2": {"r²SCAN+rVV10": 14.99}, "spacing_A": {"r²SCAN+rVV10": 3.35, "rev-vdW-DF2": 3.24, "optB86b-vdW": 3.25}, "potential's_step_V": {"r²SCAN+rVV10": -1.099, "rev-vdW-DF2": -0.907, "optB86b-vdW": -0.914, "HSE06-D3(BJ)": -1.161}, "electrons_moved_up_to_the_semiconductor_1e12_per_cm2": {"r²SCAN+rVV10": [-4.08]}, "gap_eV": {"r²SCAN+rVV10": 0.346, "HSE06": 0.538}, "valence_and_conduction_edges_against_the_vacuum_above_eV": {"r²SCAN+rVV10": [-5.954, -5.608], "HSE06": [-6.123, -5.585]}, "their_places_in_the_common_cell's_folded_zone": {"r²SCAN+rVV10": ["K, with 0% and 100% on the layers from the bottom", "Γ, with 75% and 25% on the layers from the bottom"], "rev-vdW-DF2 with spin–orbit coupling": ["K, with 0% and 100% on the layers from the bottom", "Γ, with 75% and 25% on the layers from the bottom"], "HSE06": ["K, with 0% and 100% on the layers from the bottom", "Γ, with 88% and 12% on the layers from the bottom"]}, "alignment": {"r²SCAN+rVV10": "staggered, with the valence edge on the semiconductor and the conduction edge on the polar layer", "rev-vdW-DF2": "staggered, with the valence edge on the semiconductor and the conduction edge on the polar layer", "rev-vdW-DF2 with spin–orbit coupling": "broken, or nearly so, with the valence edge on the semiconductor and the conduction edge on the polar layer", "optB86b-vdW": "staggered, with the valence edge on the semiconductor and the conduction edge on the polar layer", "HSE06": "staggered, with the valence edge on the semiconductor and the conduction edge on the polar layer"}, "semiconductor's_valence_and_conduction_edges_over_the_polar_layer's_eV": {"r²SCAN+rVV10": [null, 1.619], "rev-vdW-DF2": [null, 1.615], "rev-vdW-DF2 with spin–orbit coupling": [null, 1.546], "optB86b-vdW": [null, 1.622], "HSE06": [null, 1.78]}, "semiconductor's_edges_against_the_vacuum_below_the_polar_layer_eV": {"r²SCAN+rVV10": [-4.855, -2.89], "rev-vdW-DF2": [-5.032, -3.149], "rev-vdW-DF2 with spin–orbit coupling": [-4.825, -3.213], "optB86b-vdW": [-4.975, -3.084], "HSE06": [-4.962, -2.643]}}}, "changes_as_the_dipole_turns_towards_the_semiconductor": {"energy_meV_per_A2": {"r²SCAN+rVV10": 0.97, "rev-vdW-DF2": 1.29, "optB86b-vdW": 1.17, "HSE06-D3(BJ)": 1.38}, "methods_agree_on_the_lower_polarity": "yes", "potential's_step_V": {"r²SCAN+rVV10": 2.371, "rev-vdW-DF2": 2.003, "optB86b-vdW": 2.027, "HSE06-D3(BJ)": 2.493}, "mean_electrostatic_potential_at_the_semiconductor's_atoms_over_the_polar_layer's_V": {"r²SCAN+rVV10": 1.118, "rev-vdW-DF2": 0.929, "rev-vdW-DF2 with spin–orbit coupling": 0.925, "optB86b-vdW": 0.943, "HSE06": 1.199}, "semiconductor's_conduction_edge_over_the_polar_layer's_eV": {"r²SCAN+rVV10": -1.067, "rev-vdW-DF2": -0.905, "rev-vdW-DF2 with spin–orbit coupling": -0.927, "optB86b-vdW": -0.919, "HSE06": -1.207, "methods_agree_on_the_sign": "yes"}}, "r²SCAN+rVV10_structure_with_the_dipole_towards_the_semiconductor": {"cell_A": [[7.271, -4.1979, 0.0], [7.271, 4.1979, 0.0], [0.0, 0.0, 27.0]], "fractional_positions": {"Se": "0.1662 0.1666 0.2575; 0.8335 0.8327 0.3641; 0.6667 0.6667 0.5004; 0.1666 0.6672 0.2575; 0.8327 0.3338 0.3641; 0.6652 0.1657 0.4994; 0.6672 0.1662 0.2575; 0.3338 0.8335 0.3641; 0.1690 0.6652 0.4994; 0.6667 0.6667 0.2574; 0.3333 0.3333 0.3634; 0.1657 0.1690 0.4994", "In": "0.0000 0.0000 0.3036; 0.8342 0.8318 0.4573; 0.0000 0.5001 0.3033; 0.8318 0.3340 0.4573; 0.4999 0.0000 0.3033; 0.3340 0.8342 0.4573; 0.5001 0.4999 0.3033; 0.3333 0.3333 0.4565", "S": "0.1904 0.0465 0.6271; 0.1911 0.0476 0.7428; 0.3333 0.3333 0.6264; 0.3333 0.3333 0.7425; 0.4759 0.6189 0.6266; 0.4760 0.6190 0.7426; 0.6189 0.9052 0.6266; 0.6190 0.9050 0.7426; 0.7631 0.1904 0.6271; 0.7613 0.1911 0.7428; 0.9052 0.4759 0.6266; 0.9050 0.4760 0.7426; 0.0465 0.7631 0.6271; 0.0476 0.7613 0.7428", "W": "0.0000 0.0000 0.6852; 0.1431 0.2854 0.6846; 0.2854 0.5715 0.6846; 0.4288 0.8569 0.6847; 0.5715 0.1431 0.6846; 0.7143 0.4288 0.6847; 0.8569 0.7143 0.6847"}}, "notes_on_the_results": {"doubts": ["In rev-vdW-DF2 with spin–orbit coupling the gap with the dipole away from the semiconductor is under 0.15 eV, or closed (bands that overlap can show as a negative gap, or as a small positive one). So small a gap is rough, since the k-mesh and the smearing can move it by a few hundredths of an eV or more."]}, "run_times": ["r²SCAN+rVV10 relaxation in VASP, 5 runs (3 to 5 atoms): 62 to 255 s each on 8 vCPUs (AMD EPYC, Intel Xeon).", "rev-vdW-DF2 relaxation in VASP, 3 runs (3 to 5 atoms): 80 to 220 s each on 8 vCPUs (AMD EPYC).", "rev-vdW-DF2 relaxation in VASP, 15 runs (41 atoms): 480 to 2,346 s each on 32 vCPUs (AMD EPYC, Intel Xeon).", "r²SCAN+rVV10 relaxation in VASP, 3 runs (41 atoms): 725 to 2,080 s each on 32 vCPUs (AMD EPYC).", "r²SCAN+rVV10 single point and bands in VASP, 2 runs (41 atoms): 1,577 to 2,242 s each on 32 vCPUs (AMD EPYC).", "r²SCAN+rVV10 single points in VASP (21 atoms): 772 s on 32 vCPUs (AMD EPYC).", "rev-vdW-DF2 single point and bands in VASP, 2 runs (41 atoms): 1,663 to 1,774 s each on 32 vCPUs (AMD EPYC).", "rev-vdW-DF2 single point and bands with spin–orbit coupling in VASP, 3 runs (41 atoms): 5,800 to 8,941 s each on 32 vCPUs (AMD EPYC).", "rev-vdW-DF2 single points in VASP (21 atoms): 785 s on 32 vCPUs (AMD EPYC).", "optB86b-vdW relaxation in VASP, 3 runs (3 to 5 atoms): 81 to 238 s each on 8 vCPUs (AMD EPYC).", "optB86b-vdW relaxation in VASP, 3 runs (41 atoms): 861 to 1,903 s each on 32 vCPUs (AMD EPYC).", "optB86b-vdW single point and bands in VASP, 2 runs (41 atoms): 1,152 to 1,186 s each on 32 vCPUs (AMD EPYC).", "optB86b-vdW single points in VASP (21 atoms): 272 s on 32 vCPUs (AMD EPYC).", "r²SCAN+rVV10 single points with spin in VASP, 2 runs (41 atoms): 2,722 to 3,315 s each on 32 vCPUs (AMD EPYC, Intel Xeon).", "r²SCAN+rVV10 single points of the layers, together and alone, in VASP, 2 runs (41 atoms): 919 to 1,129 s each on 32 vCPUs (AMD EPYC, Intel Xeon).", "HSE06-D3(BJ) single point in VASP, 2 runs (41 atoms): 3,696 to 4,173 s each on 32 vCPUs (AMD EPYC)."]}